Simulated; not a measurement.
{"formula": "Gd3BS6", "space_group": "Cmc2_1", "property": "orbital make-up of the electronic states", "method": {"name": "r²SCAN, with Löwdin's projections of the states", "program": "our DFT code", "known_error": "In our tests on 61 crystals, our DFT code and VASP agreed within 0.05 eV on a centre and 1 point on a share nine times in ten, but another choice of orbitals often changes a share by 10 to 60% of itself, and typically moves a centre by 0.1 eV, or by 0.3 for an early metal's d and 0.7 for a metal's p."}, "notes": ["Our DFT code projects the states on free atoms' orbitals, made orthogonal by Löwdin's method, and our own script averages over energy, so counts and shares are approximate.", "A shell's centre is the mean energy of the middle 80% of its filled states, over all its element's atoms, and its marks are the means around their 10% and 90% points. Its count includes its share of the bonds, so a formally empty shell has one too.", "r²SCAN puts Gd's filled 4f states about 3 eV too high, and its empty ones too low.", "Energies are from the valence-band top, and states are counted down to −12 eV, or −17 for Gd 5d, B 2p and S 3p. A shell may have gaps between its marks, so its centre is a mean and needn't be a level. Weight in a distant band can pull a mark far out, and the centre too.", "The shares of the highest filled and the lowest empty state are means over any states that are degenerate with them. Those within 0.3 eV can differ, since a flatter band nearby can outweigh that state.", "The rest of the states lies in shells that aren't named, such as most elements' outer s, or in no orbital, as between the atoms. Most metals' empty p shells aren't projected on, so their neighbours' counts and shares take in part of that weight.", "The d shell of Gd is wide enough to take in part of the neighbours' states, so its weight in the filled states can be too high.", "These states are calculated without spin–orbit coupling, which would split Gd 4f.", "The remaining notes are on the crystal's structure and ground state.", "The gap in r²SCAN is typically 20 to 30% too narrow, by our tests.", "r²SCAN can choose the wrong magnetic order, or give one to a crystal that really has none."], "values": {"filled_shells": {"Gd 5d": {"electrons_per_atom": 1.7, "centre_eV": null, "lower_mark_eV": null, "upper_mark_eV": -0.9}, "Gd 4f": {"electrons_per_atom": 7.1, "centre_eV": -4.31, "lower_mark_eV": -4.5, "upper_mark_eV": -4.1}, "B 2p": {"electrons_per_atom": 2.2, "centre_eV": null, "lower_mark_eV": null, "upper_mark_eV": -2.7}, "S 3p": {"electrons_per_atom": 4.6, "centre_eV": -2.18, "lower_mark_eV": -4.6, "upper_mark_eV": -0.6}}, "shares_within_0.3_eV_of_the_valence_band_top_percent": {"S 3p": 84, "Gd 5d": 10, "Gd 4f": 3, "the rest": 2}, "shares_within_0.3_eV_of_the_conduction_band_bottom_percent": {"Gd 5d": 56, "Gd 4f": 26, "S 3p": 6, "B 2p": 2, "the rest": 11}, "shares_of_the_highest_filled_state_percent": {"S 3p": 87, "Gd 5d": 8, "Gd 4f": 3, "the rest": 2}, "shares_of_the_lowest_empty_state_percent": {"Gd 5d": 69, "Gd 4f": 12, "S 3p": 5, "B 2p": 1, "the rest": 13}}, "structure": {"cell": {"a": 10.679, "b": 13.131, "c": 6.307}, "sites": [["Gd", "4a", 0, 0.1029, 0], ["Gd", "8b", 0.1829, 0.398, 0.0885], ["B", "4a", 0, 0.3045, 0.6382], ["S", "4a", 0, 0.2917, 0.3291], ["S", "4a", 0, 0.4452, 0.7504], ["S", "8b", 0.1617, 0.0277, 0.296], ["S", "8b", 0.1477, 0.2438, 0.7704]], "relaxed_in": "r²SCAN", "starting_structure": "a guess, made by putting other elements into a known structure and scaling its cell"}, "ground_state": {"method": "r²SCAN", "program": "our DFT code", "energy_above_hull_meV_per_atom": 43, "magnetic_order": "antiferromagnetic"}, "notes_on_the_results": {"notes": ["Part of Gd 5d lies far down, among the s bands, which pull its lower mark down to −11.7 eV, and can pull its centre too, which comes out at −3.40 eV, so neither is given as a value.", "Part of B 2p lies far down, among the s bands, which pull its lower mark down to −12.3 eV, and can pull its centre too, which comes out at −6.53 eV, so neither is given as a value."]}, "run_times": {"this_property": ["Our DFT code, r²SCAN single point with density of states (40 atoms, 36 k-points, 270-point k-mesh for the density of states, spin-polarised): 11 min on 16 vCPUs (Intel Xeon)."]}}